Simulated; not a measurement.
{"property": "how strain changes a point defect's energies", "host": "germanium", "formula": "Ge", "defect": "Zr on a site of Ge", "symbol": "Zr_Ge", "method": "Plane-wave PAW DFT, in a supercell of 256 sites with one k-point away from Γ, Gaussian smearing of 0.01 eV and no symmetry, at 0 K and without vibrations, dispersion or spin–orbit coupling. Each charge starts from its own lowest site, structure and spin, which a search of many sites, rebonded shapes and random moves had found in r²SCAN and HSE06, without strain. Other low shapes or spins were tried again here, and any that came lower was taken. HSE06 relaxed the atoms to 0.005 eV/Å without strain, and to 0.01 at each strain of the series. DD-r²SCAN and r²SCAN each moved the atoms again, without strain. Each method has its own lattice and elastic constants, and its cutoff's middle is 390 eV in HSE06, 450 eV in DD-r²SCAN and 450 eV in r²SCAN. DD-r²SCAN is a dielectric-dependent global hybrid on r²SCAN, whose 5.8% of exact exchange is the inverse of r²SCAN's optical permittivity. Each relaxed cell was searched for lower electronic states. A strained one starts from the unstrained structure and magnetic order, so another form may come lower under strain. Dipoles come from the stress less the perfect supercell's, averaged over the defect's own symmetry.", "known_error": "Against measurements, and as a share of their mean size, HSE06 missed the volumes of 12 dopants in Si, Ge, GaAs and diamond by 20% on average, the pressure shifts of 16 levels in Si, Ge, GaAs and InP by 19%, and the traceless dipoles of 6 defects in Si and diamond by 26%, with every clear sign right. Most of those levels' shifts are largely the band's own. No other host was checked, and so no oxide or nitride.", "definitions": "Strain and stress are positive in tension. The conventional cell's a lies along x and its b in the plane of x and y, and tensors are listed as xx, yy, zz, yz, xz and xy. The elastic dipole is minus the formation energy's slope in the strain, with the atoms' chemical potentials fixed. The relaxation volume is that energy's slope in the pressure, where 1 Å³ is 6.24 meV/GPa. It's the crystal's change of volume at a fixed number of sites. An atom's listed neighbours are only its nearest, and may leave out bonds that are over about a tenth longer. Germanium's gap and conduction edge are taken at L, as in the real crystal, though a method can put Γ lower. Under biaxial strain the crystal is a film on the named plane with a free face, and under uniaxial stress a bar along the named direction with free sides, both by linear elasticity. Slopes are for the printed orientation under each equivalent plane or direction. The series takes at each sign the one that lowers the energy most, as if the defect could turn.", "notes": ["In this host relaxation volumes, and the slopes that follow from them, depend on the supercell's size. In r²SCAN a larger supercell changed 9 of 13 tested states' relaxation volumes in this host by 12 to 36%."], "host_crystal": {"space_group": "Fd-3m", "a_b_c_Å": {"HSE06": [5.686, 5.686, 5.686], "DD-r²SCAN": [5.667, 5.667, 5.667], "r²SCAN": [5.676, 5.676, 5.676]}, "volume_per_atom_Å3": {"HSE06": 22.98, "DD-r²SCAN": 22.75, "r²SCAN": 22.86}, "bulk_modulus_GPa": {"HSE06": 72, "DD-r²SCAN": 74, "r²SCAN": 72}, "elastic_constants_in_HSE06_GPa": {"C11": 128, "C12": 44, "C44": 68}, "band_gap_eV": {"HSE06": 0.74, "DD-r²SCAN": 0.67, "r²SCAN": 0.43}, "gap_under_pressure_meV_per_GPa": {"HSE06": 50.6, "DD-r²SCAN": 48.3, "r²SCAN": 46.5}}, "states": [{"charge": 0, "net_spin_μB": 0, "structure_in_HSE06": {"point_group_within_0.04_Å": "3m", "in_words": "One Zr has 3 Ge at 2.57 Å and 1 Ge at 2.90 Å, and lies 0.92 Å from a site of Ge, which in the perfect crystal has 4 neighbours at a mean 2.46 Å. The host's other largest moves are Ge by 0.49 Å.", "nearest_atoms_Å": ["Zr 0.00 0.00 0.00", "Ge -2.24 0.90 -0.90", "Ge 0.90 0.90 2.24", "Ge 0.90 -2.24 -0.90", "Ge -1.67 -1.67 1.67"]}, "Bader_charges_and_volumes_in_HSE06": "Zr +1.48 e and 17.9 Å³", "elastic_dipole_eV": {"HSE06": [2.5, 2.5, 2.5, 5.0, 5.0, -5.0], "DD-r²SCAN": [2.9, 2.9, 2.9, 5.0, 5.0, -5.0], "r²SCAN": [2.8, 2.8, 2.8, 4.9, 4.9, -4.9]}, "relaxation_volume_Å3": {"HSE06": 5.5, "DD-r²SCAN": 6.4, "r²SCAN": 6.3}, "slopes_of_the_formation_energy": {"meV_per_%_of_biaxial_strain": {"(0 0 1), (0 1 0), (1 0 0)": {"HSE06": -32, "DD-r²SCAN": -38, "r²SCAN": -37}}, "meV_per_%_of_strain_under_uniaxial_stress": {"[1 1 0], [1 0 -1], [0 1 -1]": {"HSE06": 35, "DD-r²SCAN": 32, "r²SCAN": 33}, "[1 -1 0], [0 1 1], [1 0 1]": {"HSE06": -67, "DD-r²SCAN": -70, "r²SCAN": -68}}}}], "agreement_of_the_methods": "Each of the defect's volumes and slopes has 3 methods. Of the 4 that aren't close to zero, they agree on every sign, and their range is a median 11% of the largest size.", "series_in_HSE06": {"hydrostatic_pressure": {"volume_change_%": [-1.5, 0.0, 1.5], "pressure_GPa": [1.13, 0.0, -1.04], "band_gap_eV": [0.796, 0.74, 0.686], "charge_0": {"change_in_formation_energy_meV": [35, 0, -39], "mean_distance_from_Zr_to_its_3_nearest_Ge_Å": [2.565, 2.574, 2.582]}}, "biaxial_strain_on_(0 0 1)_unless_another_is_named": {"strain_%": [-2.0, -1.0, 0.0, 1.0, 2.0], "stress_GPa": [-3.05, -1.47, 0.0, 1.36, 2.62], "volume_change_per_unit_strain": 1.3, "band_gap_eV": [0.715, 0.735, 0.74, 0.598, 0.45], "charge_0": {"change_in_formation_energy_meV": [23, 22, 0, -42, -103], "mean_distance_from_Zr_to_its_3_nearest_Ge_Å": [2.56, 2.567, 2.574, 2.581, 2.59]}}, "uniaxial_stress_along_[1 1 0]_unless_another_is_named": {"strain_%": [-1.0, 0.0, 1.0], "stress_GPa": [-1.42, 0.0, 1.35], "volume_change_per_unit_strain": 0.64, "band_gap_eV": [0.639, 0.74, 0.616], "charge_0": {"direction": ["[1 1 0]", null, "[1 -1 0]"], "change_in_formation_energy_meV": [-43, 0, -70], "mean_distance_from_Zr_to_its_3_nearest_Ge_Å": [2.572, 2.574, 2.58]}}}, "run_times": ["r²SCAN relaxation and search for lower states of the perfect supercell, in the DFT code (256 atoms): 252 s on 32 vCPUs (AMD EPYC).", "r²SCAN relaxation, in the DFT code, 3 runs (256 atoms): 263 to 380 s each on 16 vCPUs (AMD EPYC, Intel Xeon).", "HSE06 relaxation and search for lower states of the perfect supercell, in the DFT code (256 atoms): 84 s on one H200.", "HSE06 relaxation and search for lower states, in the DFT code (256 atoms): 95 s on one H200.", "HSE06 relaxations and searches for lower states under strain of the perfect supercell, in the DFT code, 4 runs (256 atoms): 146 to 266 s each on one H200.", "HSE06 relaxations and searches for lower states under strain, in the DFT code (256 atoms): 754 s on one H200.", "DD-r²SCAN relaxation and search for lower states of the perfect supercell, in the DFT code (256 atoms): 108 s on one H200.", "DD-r²SCAN relaxation and search for lower states, in the DFT code (256 atoms): 116 s on one H100.", "r²SCAN relaxation and search for lower states, in the DFT code (256 atoms): 530 s on 32 vCPUs (Intel Xeon)."]}